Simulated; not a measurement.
{"formula": "Hf5Ru6Sb", "space_group": "Immm", "property": "Bader charges", "method": {"name": "r²SCAN, with Bader's analysis of the density", "program": "our DFT code", "known_error": "In our tests on over 100 crystals, our DFT code's and VASP's mean charges of an element differed by 0.01 e in the median, and by about 0.3 e at most, in perchlorates, where our DFT code's match a calculation with all the electrons."}, "notes": ["Sites are numbered by element in the order of the structure's list, and are given only where an element's atoms differ by 0.05 e or more.", "A Bader charge is not an oxidation state: in a salt it's usually smaller, and in an alloy it also counts how the atoms share the space.", "Our own script averages the atoms' charges, and gives any maximum of the density on a bond between two like atoms of a non-metal or metalloid to those atoms.", "Electrons between the atoms, as in an electride, count as an atom's unless the density has a maximum there.", "The values leave out spin–orbit coupling."], "values": {"mean_charges_e": {"Hf": 1.59, "Ru": -1.33, "Sb": 0.02}, "charges_of_unlike_sites_e": {"Ru1": -1.24, "Ru2": -1.38}, "mean_basin_volumes_Å3": {"Hf": 12.7, "Ru": 19.8, "Sb": 18.5}}, "structure": {"cell": {"a": 4.551, "b": 6.442, "c": 13.696}, "sites": [["Hf", "2a", 0, 0, 0], ["Hf", "4i", 0, 0, 0.3351], ["Hf", "4j", 0.5, 0, 0.1677], ["Ru", "4h", 0, 0.2518, 0.5], ["Ru", "8l", 0, 0.2495, 0.1666], ["Sb", "2d", 0.5, 0, 0.5]], "relaxed_in": "r²SCAN", "starting_structure": "a guess, made by putting other elements into another crystal's structure, and relaxing or resizing it with learned potentials"}, "ground_state": {"method": "r²SCAN", "program": "our DFT code", "energy_above_hull_meV_per_atom": 25, "magnetic_order": "none"}, "run_times": {"this_property": ["Our DFT code, r²SCAN single point with Bader charges (12 atoms, 480 k-points): 26 s on 16 vCPUs (AMD EPYC)."]}}